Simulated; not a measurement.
{"film": "amorphous In–Zn oxide (In:Zn = 1:5)", "defect": "one added O", "series": "Added O atoms in amorphous In–Zn oxide (In:Zn = 1:5), from site to site", "method": "Plane-wave PAW DFT in our DFT code, at the one k-point (¼, ¼, ¼) and at the film's own fixed lattice. r²SCAN found the structures, with the middle of a smooth cutoff at 330 eV in the searches and then at 540 eV. HSE06, DD-PBE0 and HISS are single points at those structures, at 510 eV. DD-PBE0 has 1/ε∞ = 0.253 of exact exchange, by the film's calculated ε∞, and HISS is a double range-separated hybrid. An even number of electrons was relaxed without spin, and then tested for a lower magnetic state in r²SCAN, but in the hybrids only at a peroxide's saddles with a narrow gap. \"HSE06, relaxed\" is no single point, but has each structure converged again in HSE06. At each charge DFT relaxed starting structures about the site. Where a first round of those gave a form of the wanted sort, with an even number of electrons, a learned potential proposed more. The lowest form of that sort was taken, which needn't be the lowest in the cell. Where hops were searched, it then settled, step by step, into any lower minimum that it reaches with its charge kept, either over less than 0.2 eV or, if that minimum is no hop away, by a way no higher than its lowest hop. The film wasn't annealed about it. At −2 the added O is an oxide ion like the rest, and is taken to be the one that is left over when all O are matched to the perfect film's sites by the least movement. At 0 two O are bonded, as a peroxide. The first starts lay within about 3.5 Å of the chosen O, and were followed wherever they relaxed to. The charge −1, which has one hole within 4.2 Å of the added O, was searched from their forms. A single hole counts as trapped if two atoms have at least 0.45 of its spin in r²SCAN, by Hirshfeld's moments. r²SCAN tends to spread a hole, and to distort the film too little about it. It may find none where a hybrid would, and the hybrids' single points may bind one too weakly. That, or a missed form, would make the correlation energy U too low. So a hole was also relaxed in HSE06 directly, with the metals pushed back from one O near the defect, and the spin set there. It began from r²SCAN's lowest minimum, or from the form with no hole, and r²SCAN's starts may include its result. In \"HSE06, relaxed\", levels and comparisons between sites take the lower of the two forms, unless that hole went over 4.2 Å away. Where it's over 0.1 eV the lower, those comparisons leave out the other methods' values that involve this charge, as a film's means always do. They leave out those values in every method where HSE06's hole didn't stay at the defect, and r²SCAN's lies over 0.2 eV above one that spread or went elsewhere. A hop moves the defect by over 1.5 Å, or changes which anions are bonded to each other. It keeps its charge all the way, and in r²SCAN has a barrier back of at least 0.15 eV. Ways on which the charge leaves for a band weren't aimed at, and don't count. An oxide ion often moves by pushing on the next, so any O within 3 Å of it may make that move. But where the spare's own place moves no more than 1.5 Å, it's called a rearrangement, and isn't ranked among the ion's hops. A peroxide's paths were searched without spin, so a lower one on which its two holes part would be missed. A hop's barrier is r²SCAN's highest saddle over the start, with no zero-point energy or correction for images. Where it has several, those within 0.1 eV of that one were tested too, and some lower ones, as where its prefactor is large. So was every saddle at which a peroxide's bond is over 1.6 Å long, or shared with a third O, as the hybrids raise those. Its rate adds the waiting time over any of them that lengthens the wait by a quarter or more in some method. An untested one may still be the slowest. A rate is along that one way, and counts no time in any minimum but the start. A hop's end may fall further. A single hop may be undone, so these aren't the activation energies of diffusion. Climbing-image nudged elastic bands (NEBs) ran towards the likeliest neighbouring minima. A saddle was sought at each hump, and any that converged was relaxed down both sides, until saddles, or NEBs with no hump, joined the two ends, or a few rounds had run. The lowest hops found are given, with each sort of end in turn. Rates are from harmonic transition-state theory with quantum modes and no thermal expansion, times Skodje and Truhlar's tunnelling factor for a parabolic barrier. A prefactor is one saddle's rate divided by exp(−barrier/kT), so it includes the zero-point energy, which the barrier leaves out. Every method's rate has r²SCAN's prefactor, in which any other mode within 15 cm⁻¹ of zero counts as 15. The modes are the whole cell's, at the lower cutoff. Structures and charges are r²SCAN's. A way that was still unjoined after a few rounds of NEBs was dropped, unless those put it under every joined hop, in which case more were run. In, Ga and Zn count as bonded to O, F or N within 2.65, 2.35 and 2.5 Å, and to Cl within 0.35 more. Two anions are bonded within 2.1 Å, or 2.3 with Cl. A metal's count of O leaves out an added O₂. Its bond to O is broken or made if it passes that length by 0.15 Å on both sides.", "film's_making": "The film is modelled by 6 cubic, periodic and stoichiometric cells of 150 atoms, with no surface and no hydrogen of their own. A learned potential cooled each from a melt, at 30 K/ps from 1,900 to 700 K, at no pressure. Most compositions were cooled more slowly, but those like this one then tend to crystallise. 2 more of this film's cells were dropped for beginning to crystallise. r²SCAN relaxed the cells to zero pressure, though a cube keeps a shear stress of about 1 GPa, and aged them: it put a vacancy (neutral, and +2) or a proton at each O, or a hydride beside each metal atom, relaxed, undid that and relaxed again, and kept any form that was over 0.04 eV lower with no O–O or metal–metal bond. A wider search can still find lower ones. A sputtered or ALD film isn't made so, and its structure may differ.", "known_errors": "At 14 sites of seven such defects in two compositions, r²SCAN's search was repeated with about twice the starts and paths. Two, of F and Cl in an O's place, found lower starts and hadn't ended. Of the others' 14 lowest barriers, eight stayed within 0.05 eV, and six fell, by 3 to 23%, so a lower hop is often missed. Converged again in cells four times as large, in r²SCAN at the lower cutoff, 13 barriers moved by 0.06 eV (root mean square; 4% of their mean), and one of them by about 20%. Another, which moves 26 atoms, didn't converge there. At the same structures, 94 r²SCAN barriers, none of them O₂'s, differed in VASP by 0.05 eV (root mean square; 4% of their mean), and the oxide ion's by 9%. Against the RPA at the same structures, 131 barriers of F, Cl, N₂ and the oxide ion differed by 8% in r²SCAN, 4% in HSE06, 5% in DD-PBE0 and 14% in HISS (root mean squares, over their mean of 1.3 eV). But 31 of a peroxide were on average 5% under the RPA's in r²SCAN, and 28% over it in HSE06, 33% in DD-PBE0 and 55% in HISS. These defects' prefactors weren't tested, and nor was the harmonic approximation.", "lab_check": "We know of no measured barrier or rate that is surely this defect's, so these values are unchecked.", "cell": {"atoms": "In12 Zn60 O78", "side_Å": 12.24, "film's_density_g/cm³": 5.92}, "site": "cell 3, site 145, an O that was chosen at random, apart from its cell's others, though its defect then led to a lower form of the cell", "charges": [{"charge": "−2", "start": {"it_is": "an oxide ion", "its_anions": [{"atom": "O", "its_metals_(and_how_many_O_each_has)": "Zn at 2.03 Å (5 O), Zn at 2.09 Å (4 O), In at 2.14 Å (6 O), In at 2.21 Å (6 O)", "Bader_charge_e": -1.31}]}, "other_charges'_lowest_forms,_with_electrons_at_the_conduction_edge": {"0": {"away_Å": 7.9, "over_this_start,_with_that_move_but_no_barrier_eV": {"r²SCAN": 1.51, "HSE06": 1.86, "DD-PBE0": 2.49, "HISS": 2.73, "HSE06, relaxed": 1.91}}, "−1": {"away_Å": 0.1, "over_this_start,_with_that_move_but_no_barrier_eV": {"HSE06, relaxed": 1.2}}}, "search": "22 relaxations at neighbouring places, 22 NEBs and 23 saddles, some of which may be the same", "hops": [{"hop": "the spare oxide ion moves on", "the_spare's_place_moves,_whichever_O_takes_it,_by_Å": 3.87, "saddles_on_the_way": 1, "film's_change": {"furthest_move": "O by 1.74 Å", "move_over_0.5_Å": "5 O and 1 Zn", "bonds_broken": "1 In–O and 3 Zn–O", "bonds_made": "5 Zn–O"}, "saddle": {"its_unstable_mode_moves_most": "O", "moving_O's_metals": "Zn at 1.97 Å (4 O), Zn at 2.01 Å (5 O), In at 2.06 Å (5 O)", "atoms_within_3.5_Å_of_the_moving_O_xyz": "O 0.00 0.00 0.00; Zn -0.40 -0.41 -1.88; Zn -0.86 -1.65 0.75; In 0.37 0.90 1.82; O -0.56 -2.37 -1.24; O -1.12 -0.51 2.51; O 1.52 -0.93 -2.16; O -1.68 2.19 -0.87; Zn -2.59 1.30 0.49; In 1.50 -2.45 -0.65; Zn 0.08 2.87 -0.74; Zn 2.38 0.82 -1.88; O 1.09 2.77 1.03; O 0.72 -2.80 1.30; O 2.18 -0.15 2.40", "imaginary_wavenumber_cm⁻¹": 78}, "end": {"it_is": "an oxide ion", "its_anions": [{"atom": "O", "its_metals_(and_how_many_O_each_has)": "Zn at 2.01 Å (5 O), Zn at 2.02 Å (4 O), Zn at 2.09 Å (4 O), In at 2.11 Å (5 O)", "Bader_charge_e": -1.29}]}, "end_over_the_start_eV": {"r²SCAN": 0.83, "HSE06": 0.85, "DD-PBE0": 0.86, "HISS": 0.95, "HSE06, relaxed": 0.85}, "barrier_eV": {"r²SCAN": 1.02, "HSE06": 1.04, "DD-PBE0": 1.04, "HISS": 1.13, "HSE06, relaxed": 1.04}, "barrier's_range_across_methods": {"eV": 0.11, "percent_of_their_mean": 10}, "zero-point_change_eV": -0.02, "rates": {"100 °C": {"prefactor_THz": 2.4, "log10_of_the_rate_per_second": {"r²SCAN": -1.3, "HSE06": -1.6, "DD-PBE0": -1.7, "HISS": -2.8, "HSE06, relaxed": -1.7}, "range_in_decades": 1.5}, "250 °C": {"prefactor_THz": 2.3, "log10_of_the_rate_per_second": {"r²SCAN": 2.6, "HSE06": 2.4, "DD-PBE0": 2.3, "HISS": 1.5, "HSE06, relaxed": 2.3}, "range_in_decades": 1.1}, "400 °C": {"prefactor_THz": 2.3, "log10_of_the_rate_per_second": {"r²SCAN": 4.7, "HSE06": 4.6, "DD-PBE0": 4.6, "HISS": 3.9, "HSE06, relaxed": 4.6}, "range_in_decades": 0.8}}}, {"hop": "the spare oxide ion moves on", "the_spare's_place_moves,_whichever_O_takes_it,_by_Å": 2.22, "saddles_on_the_way": 3, "film's_change": {"furthest_move": "O by 2.22 Å", "move_over_0.5_Å": "4 O and 2 Zn", "bonds_broken": "2 In–O and 4 Zn–O", "bonds_made": "1 In–O and 8 Zn–O"}, "saddle": {"its_unstable_mode_moves_most": "O", "moving_O's_metals": "Zn at 1.95 Å (5 O), Zn at 2.02 Å (4 O), Zn at 2.25 Å (5 O)", "atoms_within_3.5_Å_of_the_moving_O_xyz": "O 0.00 0.00 0.00; Zn -1.21 0.13 1.52; Zn -0.49 -1.36 -1.41; Zn 1.58 0.93 1.31; Zn 0.27 2.32 -0.99; O -0.38 0.30 -2.63; O 2.63 0.56 -0.37; Zn 1.56 0.38 -2.30; O 0.64 -0.04 2.79; O 0.76 2.75 0.86; O -1.20 -1.97 1.96; In 2.72 -1.58 -0.36; O -3.03 0.60 0.71; O 1.89 -1.54 -2.33; In 0.88 -2.12 2.54; Zn -2.01 1.40 -2.49", "imaginary_wavenumber_cm⁻¹": 106}, "end": {"it_is": "an oxide ion", "its_anions": [{"atom": "O", "its_metals_(and_how_many_O_each_has)": "Zn at 1.95 Å (4 O), Zn at 1.96 Å (5 O), Zn at 2.17 Å (5 O), Zn at 2.34 Å (5 O)", "Bader_charge_e": -1.27}]}, "end_over_the_start_eV": {"r²SCAN": 1.03, "HSE06": 1.04, "DD-PBE0": 1.05, "HISS": 1.12, "HSE06, relaxed": 1.04}, "barrier_eV": {"r²SCAN": 1.31, "HSE06": 1.3, "DD-PBE0": 1.31, "HISS": 1.36, "HSE06, relaxed": 1.3}, "barrier's_range_across_methods": {"eV": 0.06, "percent_of_their_mean": 5}, "zero-point_change_eV": 0.02, "other_saddles_that_slow_it": [{"over_r²SCAN's_highest_eV": {"r²SCAN": -0.05, "HSE06": -0.06, "DD-PBE0": -0.06, "HISS": -0.06}, "imaginary_wavenumber_cm⁻¹": 67, "zero-point_change_eV": 0.03, "prefactor_THz": {"100 °C": 0.44, "250 °C": 0.5, "400 °C": 0.53}}], "rates": {"100 °C": {"prefactor_THz": 0.69, "log10_of_the_rate_per_second": {"r²SCAN": -6.0, "HSE06": -5.9, "DD-PBE0": -5.9, "HISS": -6.7, "HSE06, relaxed": -5.9}, "range_in_decades": 0.8}, "250 °C": {"prefactor_THz": 0.77, "log10_of_the_rate_per_second": {"r²SCAN": -0.9, "HSE06": -0.8, "DD-PBE0": -0.9, "HISS": -1.4, "HSE06, relaxed": -0.8}, "range_in_decades": 0.6}, "400 °C": {"prefactor_THz": 0.82, "log10_of_the_rate_per_second": {"r²SCAN": 1.9, "HSE06": 2.0, "DD-PBE0": 1.9, "HISS": 1.5, "HSE06, relaxed": 2.0}, "range_in_decades": 0.5}}, "notes": ["At the end, in r²SCAN, the highest filled level lies over the conduction edge or within 0.3 eV of it, so in a larger cell the band may take its electrons.", "Its rates count the other saddle given too, while the barrier and the prefactor beside them are those of r²SCAN's highest alone. A height over it is from single points at both saddles, as the search left them, with spin tested only at a narrow gap. Relaxed HSE06 takes HSE06's."]}], "barriers_of_the_other_hops_that_were_found,_in_r²SCAN_at_the_lower_cutoff_eV": [1.47, 1.48, 1.53]}, {"charge": "0", "start": {"it_is": "a peroxide ion", "bonds": ["O–O at 1.482 Å"], "its_anions": [{"atom": "O", "its_metals_(and_how_many_O_each_has)": "Zn at 2.01 Å (4 O), Zn at 2.05 Å (4 O), Zn at 2.32 Å (5 O)", "Bader_charge_e": -0.71}, {"atom": "O", "its_metals_(and_how_many_O_each_has)": "Zn at 1.98 Å (4 O), Zn at 2.03 Å (4 O), Zn at 2.40 Å (5 O)", "Bader_charge_e": -0.71}]}, "other_charges'_lowest_forms,_with_electrons_at_the_conduction_edge": {"−1": {"away_Å": 8.0, "over_this_start,_with_that_move_but_no_barrier_eV": {"HSE06, relaxed": -0.71}}, "−2": {"away_Å": 7.9, "over_this_start,_with_that_move_but_no_barrier_eV": {"r²SCAN": -1.51, "HSE06": -1.86, "DD-PBE0": -2.49, "HISS": -2.73, "HSE06, relaxed": -1.91}}}, "search": "36 relaxations at neighbouring places, 12 NEBs and 18 saddles, some of which may be the same", "hops": [{"hop": "the O–O bond passes to another pair of O", "saddles_on_the_way": 1, "film's_change": {"furthest_move": "O by 1.39 Å", "move_over_0.5_Å": "1 O and 3 Zn", "bonds_broken": "4 Zn–O", "bonds_made": "4 Zn–O"}, "saddle": {"its_unstable_mode_moves_most": "O", "bonds": ["O–O at 1.998 Å", "O–O at 1.950 Å"], "its_anions": [{"atom": "O", "its_metals_(and_how_many_O_each_has)": "Zn at 1.98 Å (4 O), Zn at 2.04 Å (4 O), Zn at 2.11 Å (5 O), Zn at 2.42 Å (5 O), Zn at 2.46 Å (5 O)", "Bader_charge_e": -1.05}, {"atom": "O", "its_metals_(and_how_many_O_each_has)": "Zn at 1.91 Å (4 O), Zn at 2.07 Å (5 O), In at 2.13 Å (6 O)", "Bader_charge_e": -1.02}, {"atom": "O", "its_metals_(and_how_many_O_each_has)": "Zn at 1.95 Å (5 O), Zn at 2.04 Å (5 O), Zn at 2.06 Å (5 O)", "Bader_charge_e": -0.69}], "moving_O's_metals": "Zn at 1.95 Å (5 O), Zn at 2.04 Å (5 O), Zn at 2.06 Å (5 O)", "atoms_within_3.5_Å_of_the_moving_O_xyz": "O 0.00 0.00 0.00; O 1.72 0.44 0.82; Zn -0.74 1.80 -0.09; O -1.82 -0.30 -0.76; Zn 1.69 -0.39 -1.08; Zn -1.14 -0.82 1.50; O -0.76 -2.68 0.85; O -1.18 2.10 1.75; O 0.48 2.68 -1.38; O 1.63 -2.42 -1.13; Zn -1.92 -2.40 -0.73; O -0.27 -0.65 3.17; Zn 1.24 -2.98 0.72; In 1.78 -0.27 2.82; Zn -2.36 0.88 -2.25; O 1.94 0.68 -2.77; O -2.99 -0.17 1.75", "imaginary_wavenumber_cm⁻¹": 300}, "end": {"it_is": "a peroxide ion", "bonds": ["O–O at 1.476 Å"], "its_anions": [{"atom": "O", "its_metals_(and_how_many_O_each_has)": "Zn at 1.91 Å (4 O), In at 2.12 Å (6 O)", "Bader_charge_e": -0.71}, {"atom": "O", "its_metals_(and_how_many_O_each_has)": "Zn at 1.94 Å (4 O), Zn at 2.10 Å (5 O), Zn at 2.28 Å (5 O)", "Bader_charge_e": -0.69}]}, "end_over_the_start_eV": {"r²SCAN": 0.32, "HSE06": 0.3, "DD-PBE0": 0.3, "HISS": 0.34, "HSE06, relaxed": 0.3}, "barrier_eV": {"r²SCAN": 1.13, "HSE06": 1.6, "DD-PBE0": 1.63, "HISS": 2.0, "HSE06, relaxed": 1.59}, "barrier's_range_across_methods": {"eV": 0.87, "percent_of_their_mean": 55}, "zero-point_change_eV": -0.07, "rates": {"100 °C": {"prefactor_THz": 52.0, "log10_of_the_rate_per_second": {"r²SCAN": -1.5, "HSE06": -7.9, "DD-PBE0": -8.3, "HISS": -13.3, "HSE06, relaxed": -7.7}, "range_in_decades": 11.8}, "250 °C": {"prefactor_THz": 39.0, "log10_of_the_rate_per_second": {"r²SCAN": 2.7, "HSE06": -1.8, "DD-PBE0": -2.1, "HISS": -5.7, "HSE06, relaxed": -1.7}, "range_in_decades": 8.4}, "400 °C": {"prefactor_THz": 34.0, "log10_of_the_rate_per_second": {"r²SCAN": 5.1, "HSE06": 1.6, "DD-PBE0": 1.3, "HISS": -1.5, "HSE06, relaxed": 1.6}, "range_in_decades": 6.5}}}], "barriers_of_the_other_hops_that_were_found,_in_r²SCAN_at_the_lower_cutoff_eV": [1.21, 1.4, 1.58, 1.6, 1.79, 2.07], "notes": ["In r²SCAN, HSE06, DD-PBE0, HISS and relaxed HSE06, another charge's lowest form lies under the top of every hop that was found, so it may sooner change its charge in a film that has free electrons. Doing so in place may take more."]}], "note_on_the_runs": "A run of rough relaxations has up to four, with the time of all and the steps of the longest.", "run_times": ["rough r²SCAN relaxations of a search, in our DFT code, 54 runs (151 atoms): 167 to 1,233 s each on 4 vCPUs (AMD EPYC, Intel Xeon).", "rough r²SCAN bands, with their saddles and descents, in our DFT code, 129 runs (151 atoms): 146 to 6,676 s each on 4 vCPUs (AMD EPYC, Intel Xeon).", "r²SCAN saddle search and single point, in our DFT code, 3 runs (151 atoms): 158 to 493 s each on 8 vCPUs (AMD EPYC, Intel Xeon).", "single points in HSE06, DD-PBE0, HISS, with the search for lower states, in our DFT code, 6 runs (151 atoms): 33 to 43 s each on one H100.", "HSE06 saddle search and single point, in our DFT code, 3 runs (151 atoms): 22 to 32 s each on one H100.", "r²SCAN relaxation and single point, in our DFT code, 3 runs (151 atoms): 192 to 284 s each on 8 vCPUs (Intel Xeon).", "HSE06 relaxation and single point, in our DFT code, 3 runs (151 atoms): 21 s each on one H100.", "the whole cell's rough r²SCAN force constants, by finite differences, in our DFT code, 6 runs (151 atoms): 136 to 202 s each on one H100.", "single points in r²SCAN, HSE06, DD-PBE0, HISS, with the search for lower states, in our DFT code, 2 runs (151 atoms): 40 to 48 s each on one H100."]}